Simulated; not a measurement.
{"material": "Fm-3m ThGe(100) on P2/c MgWO₄(010)", "family": "metals on semiconductors and insulators", "design": {"substrate": "MgWO4", "film": "ThGe", "fit": 1}, "method": "One abrupt interface between two stoichiometric slabs in vacuum, at 0 K, with the film strained to the substrate. Each crystal was relaxed beforehand in r²SCAN+rVV10 in VASP. The learned potential PET-MAD ranked its faces and endings, and with D3 chose the arrangement, and but for a ferromagnet set the film's thinning and inner displacements and each slab's far face, which DFT holds as they are. r²SCAN+rVV10 in our DFT code (PAW, 480 eV, dipole correction) relaxed up to 6 Å on each side of the interface, and the same atoms of each slab alone, for up to three pairs of endings. The values are those of the pair with the highest work of separation less what its two cuts cost in the potential. Band edges are those of the unstrained bulk crystals in HSE06, plus any spin–orbit shift from r²SCAN in VASP, lined up by the atoms' potentials in each slab's middle, and followed to the interface along any field there.", "check_against_measurements": {"summary": "The barriers were compared with published measurements on 249 pairs, whatever face was measured and with a pair's two barriers related by its measured gap, and were 0.45 eV off for electrons and 0.53 for holes (root mean square), with the largest misses on wide gaps. Their differences between two substrates under one metal beat predicting none, though for electrons only narrowly without the gaps of over 5 eV, but those between two metals on one substrate didn't: they were 0.44 eV off against 0.38, though 70% of those measured at 0.2 eV or more had the right sign. The works were compared with those of 62 pairs, mostly from liquid drops on ceramics or glass and then raised by 28% (the median by which the solid metals' calculated surface energies exceed their liquids' measured surface tensions), and were 0.76 J/m² too high on average, most of all on nitrides, SiC and diamond, and their differences were worse than predicting none (1.04 against 0.54 J/m²). The dipole is unchecked. Where two metals' barriers were calculated to differ by 0.65 eV or more, the measured difference was typically a third of that, so a ranking of metals is the calculation's, and may not hold in real contacts. The 25 electron barriers that were calculated at 0.6 eV or less, with 1.5 eV or more for holes, were 0.5 eV too low on average. About a fifth of the library was added after this comparison: most of its magnets, ordered alloys and semimetals, every crystal of over 24 atoms, and those with Pr, Nd or a noble gas. Eleven electron barriers with those metals, seven of them Cr's, were then 0.77 eV off, or 0.43 without Cr on BN, which was 2.2 eV too low. Three more were stopped unfinished.", "properties": {"electron barrier": {"bar": "missed, with an error in a change of substrate of 0.63 eV, against a bar of 0.40 and 1.31 for predicting no change", "least_change_taken_as_resolved": "0.65 eV"}, "hole barrier": {"bar": "missed, with an error in a change of substrate of 0.80 eV, against a bar of 0.40 and 1.71 for predicting no change", "least_change_taken_as_resolved": "0.8 eV"}}, "failed": {"a barrier's change between two metals on one substrate": "an error of 0.44 eV, against a bar of 0.40 and 0.38 for predicting no change", "work of separation": "an error in a change of 1.04 J/m², against a bar of 0.45 and 0.54 for predicting no change"}}, "known_limit": "Against measurements of liquid metals on crystals with a gap, this method's works of separation did worse than predicting no change. They are those of ideal, clean faces, and can be many times the measured ones, above all on diamond, SiC and nitrides.", "warnings": ["Nothing tests whether the two crystals would react, or whether this interface could be grown. Other faces, endings or oxygen contents can give very different values."], "caution": "Some of these results are doubtful; see the notes after them.", "substrate": {"formula": "MgWO4", "space_group": "P2/c", "lattice_lengths_A": [4.658, 5.651, 4.908], "face": "(010)", "cells_in_the_ending": 1, "outer_planes_before_relaxing": "MgO₂, W at 1.1 Å, O₂ at 1.5 Å, O₂ at 2.7 Å", "hse06_gap_eV": 4.81, "spin_orbit_coupling_included": true, "bare_ionisation_energy_eV": 7.97, "bare_electron_affinity_eV": 3.15}, "film": {"formula": "ThGe", "space_group": "Fm-3m", "lattice_lengths_A": [6.074, 6.074, 6.074], "face": "(100)", "cells_in_the_ending": 1, "outer_planes_before_relaxing": "ThGe, ThGe at 3.0 Å", "bare_work_function_eV": 3.85}, "fit": "5 cells of ThGe(100) on 4 of MgWO₄(010), with [031] along [100], in 91.4 Å² and 232 atoms; the film is strained by +2.2% and −3.0% in the plane and +0.4% along its normal", "values": {"electron_barrier_eV": 0.31, "hole_barrier_eV": 4.5, "work_of_separation_J_per_m2": 0.64, "shortest_distance_across_A": 2.51, "interface_dipole_eV": 0.38}, "standard_errors": {"electron_barrier_eV": 0.2, "hole_barrier_eV": 0.2}, "definitions": {"electron_barrier_eV": "The substrate's conduction edge less the Fermi level.", "hole_barrier_eV": "The Fermi level less the substrate's valence edge.", "work_of_separation_J_per_m2": "The energy to part the interface into two relaxed slabs, with the film still strained.", "shortest_distance_across_A": "The shortest distance between an atom of the substrate and one of the film.", "interface_dipole_eV": "How far joining raises the film's levels against the substrate's, from where a common vacuum level puts them.", "standard_errors": "Rough allowances for tied endings, a field in a slab or charge in r²SCAN's bands. They aren't statistical, and leave out the method's own error."}, "search": ["the learned potential PET-MAD, with D3's dispersion, relaxed 32 placings, and has a work of separation of 0.72 J/m² for this one", "MgWO₄ ends, before relaxing and in one cell of its face, in MgO₂, W at 1.1 Å, O₂ at 1.5 Å, O₂ at 2.7 Å", "ThGe ends, before relaxing and in one cell of its face, in ThGe, ThGe at 3.0 Å"], "other_endings": [], "bonding": "shortest distance across 2.51 Å (Th–O, the film's atom first); contacts within 1.17 times their covalent radii and 0.7 Å of both atoms' shortest: Th–O 4.4 per nm² at 2.51–2.76 Å, Ge–Mg 2.2 per nm² at 2.93–3.00 Å, Th–Mg 2.2 per nm² at 3.70–3.71 Å", "structure": {"cell_A": [[9.316, 0.0, 0.0], [0.075, 9.815, 0.0], [0.0, 0.0, 48.0]], "symbols": "O O Mg W O O O O W Mg O O O O Mg W O O O O W Mg O O O O Mg W O O O O W Mg O O O O Mg W O O O O W Mg O O O O Mg W O O O O W Mg O O O O Mg W O O O O W Mg O O O O Mg W O O O O W Mg O O O O Mg W O O O O W Mg O O O O Mg W O O O O W Mg O O O O Mg W O O O O W Mg O O O O Mg W O O O O W Mg O O O O Mg W O O O O W Mg O O O O Mg W O O O O W Mg O O O O Mg W O O O O W Mg O O O O Mg W O O O O W Mg O O O O Mg W O O O O W Mg O O Th Ge Th Ge Th Ge Th Ge Th Ge Th Ge Th Ge Th Ge Th Ge Th Ge Th Ge Th Ge Th Ge Th Ge Th Ge Th Ge Th Ge Th Ge Th Ge Th Ge", "substrate_atoms": 192, "positions_from_the_learned_potential_A": [[1.24, 4.58, 7.44], [3.47, 2.8, 7.45], [9.32, 1.23, 7.99], [2.35, 3.69, 8.51], [1.31, 2.19, 9.03], [3.35, 0.27, 9.03], [3.37, 2.74, 10.21], [1.34, 4.63, 10.21], [2.34, 1.23, 10.68], [4.69, 3.68, 11.47], [3.53, 0.48, 11.78], [1.15, 1.98, 11.78], [1.16, 4.43, 13.14], [3.55, 2.94, 13.14], [9.33, 1.23, 13.42], [2.36, 3.68, 14.25], [1.33, 2.14, 14.68], [3.35, 0.32, 14.68], [3.36, 2.77, 15.89], [1.35, 4.59, 15.89], [2.34, 1.23, 16.31], [4.69, 3.68, 17.15], [3.53, 0.48, 17.42], [1.14, 1.97, 17.42], [1.16, 4.43, 18.79], [3.55, 2.94, 18.79], [9.33, 1.23, 19.07], [2.36, 3.68, 19.9], [1.33, 2.14, 20.33], [3.35, 0.32, 20.33], [3.36, 2.77, 21.54], [1.35, 4.59, 21.54], [2.34, 1.23, 21.96], [4.69, 3.68, 22.8], [3.53, 0.48, 23.07], [1.14, 1.97, 23.07], [1.14, 4.41, 24.47], [3.51, 2.89, 24.46], [9.32, 1.22, 24.63], [2.29, 3.59, 25.55], [1.27, 2.05, 26.0], [3.34, 0.18, 26.04], [3.25, 2.65, 27.18], [1.3, 4.56, 27.25], [2.27, 1.1, 27.64], [4.74, 3.59, 27.85], [3.49, 0.31, 28.66], [1.15, 1.86, 28.86], [1.27, 9.49, 7.44], [3.5, 7.7, 7.45], [9.36, 6.14, 7.99], [2.39, 8.59, 8.51], [1.35, 7.1, 9.03], [3.39, 5.18, 9.03], [3.41, 7.65, 10.21], [1.37, 9.54, 10.21], [2.38, 6.14, 10.68], [4.72, 8.59, 11.47], [3.56, 5.38, 11.78], [1.18, 6.89, 11.78], [1.2, 9.33, 13.14], [3.59, 7.84, 13.14], [0.05, 6.13, 13.42], [2.39, 8.59, 14.25], [1.37, 7.04, 14.68], [3.38, 5.23, 14.68], [3.4, 7.68, 15.89], [1.39, 9.5, 15.89], [2.38, 6.13, 16.31], [4.72, 8.59, 17.15], [3.57, 5.39, 17.42], [1.18, 6.88, 17.42], [1.2, 9.33, 18.79], [3.59, 7.84, 18.79], [0.05, 6.13, 19.07], [2.39, 8.59, 19.9], [1.37, 7.04, 20.33], [3.38, 5.23, 20.33], [3.4, 7.68, 21.54], [1.39, 9.5, 21.54], [2.38, 6.13, 21.96], [4.72, 8.59, 22.8], [3.57, 5.39, 23.07], [1.18, 6.88, 23.07], [1.19, 9.3, 24.47], [3.56, 7.8, 24.44], [0.05, 6.14, 24.66], [2.34, 8.48, 25.54], [1.36, 6.95, 26.02], [3.4, 5.08, 26.03], [3.42, 7.49, 27.12], [1.32, 9.38, 27.24], [2.46, 5.98, 27.68], [4.68, 8.65, 27.9], [3.57, 5.05, 28.71], [1.49, 6.95, 28.92], [5.89, 4.58, 7.44], [8.13, 2.8, 7.45], [4.66, 1.23, 7.99], [7.01, 3.69, 8.51], [5.97, 2.19, 9.03], [8.01, 0.27, 9.03], [8.03, 2.74, 10.21], [6.0, 4.63, 10.21], [7.0, 1.23, 10.68], [9.34, 3.68, 11.47], [8.18, 0.48, 11.78], [5.8, 1.98, 11.78], [5.82, 4.43, 13.14], [8.21, 2.94, 13.14], [4.67, 1.23, 13.42], [7.02, 3.68, 14.25], [5.99, 2.14, 14.68], [8.0, 0.32, 14.68], [8.02, 2.77, 15.89], [6.01, 4.59, 15.89], [7.0, 1.23, 16.31], [9.34, 3.68, 17.15], [8.19, 0.48, 17.42], [5.8, 1.97, 17.42], [5.82, 4.43, 18.79], [8.21, 2.94, 18.79], [4.67, 1.23, 19.07], [7.02, 3.68, 19.9], [5.99, 2.14, 20.33], [8.0, 0.32, 20.33], [8.02, 2.77, 21.54], [6.01, 4.59, 21.54], [7.0, 1.23, 21.96], [9.34, 3.68, 22.8], [8.19, 0.48, 23.07], [5.8, 1.97, 23.07], [5.85, 4.47, 24.45], [8.22, 2.96, 24.48], [4.67, 1.23, 24.7], [7.08, 3.79, 25.55], [5.96, 2.3, 26.06], [8.04, 0.42, 26.0], [8.06, 2.89, 27.27], [6.03, 4.78, 27.15], [7.04, 1.34, 27.66], [0.03, 3.77, 28.54], [8.16, 0.58, 28.86], [5.79, 2.1, 28.68], [5.93, 9.49, 7.44], [8.16, 7.7, 7.45], [4.7, 6.14, 7.99], [7.04, 8.59, 8.51], [6.01, 7.1, 9.03], [8.05, 5.18, 9.03], [8.07, 7.65, 10.21], [6.03, 9.54, 10.21], [7.03, 6.14, 10.68], [9.38, 8.59, 11.47], [8.22, 5.38, 11.78], [5.84, 6.89, 11.78], [5.86, 9.33, 13.14], [8.25, 7.84, 13.14], [4.7, 6.13, 13.42], [7.05, 8.59, 14.25], [6.03, 7.04, 14.68], [8.04, 5.23, 14.68], [8.06, 7.68, 15.89], [6.05, 9.5, 15.89], [7.03, 6.13, 16.31], [9.38, 8.59, 17.15], [8.23, 5.39, 17.42], [5.84, 6.88, 17.42], [5.86, 9.33, 18.79], [8.25, 7.84, 18.79], [4.7, 6.13, 19.07], [7.05, 8.59, 19.9], [6.03, 7.04, 20.33], [8.04, 5.23, 20.33], [8.06, 7.68, 21.54], [6.05, 9.5, 21.54], [7.03, 6.13, 21.96], [9.38, 8.59, 22.8], [8.23, 5.39, 23.07], [5.84, 6.88, 23.07], [5.89, 9.37, 24.45], [8.27, 7.87, 24.47], [4.71, 6.14, 24.69], [7.11, 8.68, 25.54], [6.04, 7.17, 26.03], [8.08, 5.31, 26.02], [8.13, 7.73, 27.24], [6.13, 9.62, 27.17], [7.0, 6.3, 27.67], [0.07, 8.51, 28.55], [8.02, 5.38, 28.91], [5.89, 7.22, 28.7], [4.84, 6.23, 40.37], [5.79, 9.17, 40.56], [5.79, 9.17, 37.42], [4.83, 6.23, 37.43], [4.83, 6.24, 34.46], [5.8, 9.19, 34.43], [5.78, 9.17, 31.53], [4.81, 6.26, 31.45], [6.67, 2.3, 40.37], [7.63, 5.25, 40.56], [7.62, 5.25, 37.42], [6.66, 2.3, 37.43], [6.67, 2.31, 34.46], [7.62, 5.27, 34.4], [7.62, 5.34, 31.35], [6.71, 2.42, 31.47], [1.1, 4.26, 40.37], [2.05, 7.21, 40.56], [2.05, 7.21, 37.42], [1.09, 4.27, 37.43], [1.07, 4.27, 34.4], [2.04, 7.19, 34.38], [2.0, 7.13, 31.33], [1.05, 4.2, 31.31], [2.93, 0.34, 40.37], [3.89, 3.28, 40.56], [3.88, 3.28, 37.42], [2.92, 0.34, 37.43], [2.92, 0.34, 34.46], [3.87, 3.3, 34.42], [3.89, 3.34, 31.51], [2.92, 0.3, 31.48], [8.58, 8.19, 40.37], [0.14, 1.32, 40.56], [0.14, 1.32, 37.42], [8.57, 8.19, 37.43], [8.59, 8.19, 34.4], [0.14, 1.33, 34.29], [0.13, 1.3, 31.07], [8.59, 8.24, 31.3]], "relaxed_positions_A": [[1.24, 4.58, 7.44], [3.47, 2.8, 7.45], [9.32, 1.23, 7.99], [2.35, 3.69, 8.51], [1.31, 2.19, 9.03], [3.35, 0.27, 9.03], [3.37, 2.74, 10.21], [1.34, 4.63, 10.21], [2.34, 1.23, 10.68], [4.69, 3.68, 11.47], [3.53, 0.48, 11.78], [1.15, 1.98, 11.78], [1.16, 4.43, 13.14], [3.55, 2.94, 13.14], [9.33, 1.23, 13.42], [2.36, 3.68, 14.25], [1.33, 2.14, 14.68], [3.35, 0.32, 14.68], [3.36, 2.77, 15.89], [1.35, 4.59, 15.89], [2.34, 1.23, 16.31], [4.69, 3.68, 17.15], [3.53, 0.48, 17.42], [1.14, 1.97, 17.42], [1.16, 4.43, 18.79], [3.55, 2.94, 18.79], [9.33, 1.23, 19.07], [2.36, 3.68, 19.9], [1.33, 2.14, 20.33], [3.35, 0.32, 20.33], [3.36, 2.77, 21.54], [1.35, 4.59, 21.54], [2.34, 1.23, 21.96], [4.69, 3.68, 22.8], [3.53, 0.48, 23.07], [1.14, 1.97, 23.07], [1.15, 4.41, 24.46], [3.53, 2.91, 24.45], [9.33, 1.22, 24.7], [2.32, 3.63, 25.56], [1.29, 2.09, 26.0], [3.33, 0.23, 26.0], [3.29, 2.71, 27.19], [1.29, 4.6, 27.24], [2.27, 1.16, 27.66], [4.74, 3.63, 28.03], [3.51, 0.38, 28.65], [1.18, 1.9, 28.9], [1.27, 9.49, 7.44], [3.5, 7.7, 7.45], [9.36, 6.14, 7.99], [2.39, 8.59, 8.51], [1.35, 7.1, 9.03], [3.39, 5.18, 9.03], [3.41, 7.65, 10.21], [1.37, 9.54, 10.21], [2.38, 6.14, 10.68], [4.72, 8.59, 11.47], [3.56, 5.38, 11.78], [1.18, 6.89, 11.78], [1.2, 9.33, 13.14], [3.59, 7.84, 13.14], [0.05, 6.13, 13.42], [2.39, 8.59, 14.25], [1.37, 7.04, 14.68], [3.38, 5.23, 14.68], [3.4, 7.68, 15.89], [1.39, 9.5, 15.89], [2.38, 6.13, 16.31], [4.72, 8.59, 17.15], [3.57, 5.39, 17.42], [1.18, 6.88, 17.42], [1.2, 9.33, 18.79], [3.59, 7.84, 18.79], [0.05, 6.13, 19.07], [2.39, 8.59, 19.9], [1.37, 7.04, 20.33], [3.38, 5.23, 20.33], [3.4, 7.68, 21.54], [1.39, 9.5, 21.54], [2.38, 6.13, 21.96], [4.72, 8.59, 22.8], [3.57, 5.39, 23.07], [1.18, 6.88, 23.07], [1.19, 9.31, 24.46], [3.57, 7.82, 24.44], [0.05, 6.14, 24.73], [2.37, 8.53, 25.55], [1.36, 7.0, 26.03], [3.39, 5.13, 26.0], [3.43, 7.56, 27.14], [1.34, 9.43, 27.24], [2.42, 6.05, 27.68], [4.69, 8.62, 28.11], [3.55, 5.13, 28.69], [1.47, 6.96, 28.94], [5.89, 4.58, 7.44], [8.13, 2.8, 7.45], [4.66, 1.23, 7.99], [7.01, 3.69, 8.51], [5.97, 2.19, 9.03], [8.01, 0.27, 9.03], [8.03, 2.74, 10.21], [6.0, 4.63, 10.21], [7.0, 1.23, 10.68], [9.34, 3.68, 11.47], [8.18, 0.48, 11.78], [5.8, 1.98, 11.78], [5.82, 4.43, 13.14], [8.21, 2.94, 13.14], [4.67, 1.23, 13.42], [7.02, 3.68, 14.25], [5.99, 2.14, 14.68], [8.0, 0.32, 14.68], [8.02, 2.77, 15.89], [6.01, 4.59, 15.89], [7.0, 1.23, 16.31], [9.34, 3.68, 17.15], [8.19, 0.48, 17.42], [5.8, 1.97, 17.42], [5.82, 4.43, 18.79], [8.21, 2.94, 18.79], [4.67, 1.23, 19.07], [7.02, 3.68, 19.9], [5.99, 2.14, 20.33], [8.0, 0.32, 20.33], [8.02, 2.77, 21.54], [6.01, 4.59, 21.54], [7.0, 1.23, 21.96], [9.34, 3.68, 22.8], [8.19, 0.48, 23.07], [5.8, 1.97, 23.07], [5.85, 4.45, 24.44], [8.22, 2.95, 24.46], [4.67, 1.23, 24.76], [7.06, 3.74, 25.55], [5.99, 2.24, 26.01], [8.03, 0.37, 26.0], [8.06, 2.84, 27.25], [6.02, 4.71, 27.15], [7.05, 1.3, 27.67], [0.06, 3.73, 28.55], [8.16, 0.56, 28.89], [5.82, 2.08, 28.68], [5.93, 9.49, 7.44], [8.16, 7.7, 7.45], [4.7, 6.14, 7.99], [7.04, 8.59, 8.51], [6.01, 7.1, 9.03], [8.05, 5.18, 9.03], [8.07, 7.65, 10.21], [6.03, 9.54, 10.21], [7.03, 6.14, 10.68], [9.38, 8.59, 11.47], [8.22, 5.38, 11.78], [5.84, 6.89, 11.78], [5.86, 9.33, 13.14], [8.25, 7.84, 13.14], [4.7, 6.13, 13.42], [7.05, 8.59, 14.25], [6.03, 7.04, 14.68], [8.04, 5.23, 14.68], [8.06, 7.68, 15.89], [6.05, 9.5, 15.89], [7.03, 6.13, 16.31], [9.38, 8.59, 17.15], [8.23, 5.39, 17.42], [5.84, 6.88, 17.42], [5.86, 9.33, 18.79], [8.25, 7.84, 18.79], [4.7, 6.13, 19.07], [7.05, 8.59, 19.9], [6.03, 7.04, 20.33], [8.04, 5.23, 20.33], [8.06, 7.68, 21.54], [6.05, 9.5, 21.54], [7.03, 6.13, 21.96], [9.38, 8.59, 22.8], [8.23, 5.39, 23.07], [5.84, 6.88, 23.07], [5.88, 9.36, 24.45], [8.26, 7.87, 24.46], [4.71, 6.14, 24.75], [7.09, 8.65, 25.56], [6.04, 7.13, 26.0], [8.07, 5.27, 26.02], [8.15, 7.68, 27.23], [6.12, 9.55, 27.2], [7.04, 6.22, 27.66], [0.04, 8.55, 28.57], [8.01, 5.33, 28.93], [5.91, 7.12, 28.69], [4.8, 6.21, 40.44], [5.76, 9.16, 40.63], [5.75, 9.16, 37.49], [4.79, 6.21, 37.51], [4.79, 6.21, 34.51], [5.76, 9.16, 34.5], [5.75, 9.16, 31.62], [4.79, 6.23, 31.53], [6.63, 2.28, 40.44], [7.59, 5.23, 40.63], [7.58, 5.23, 37.49], [6.63, 2.29, 37.51], [6.65, 2.3, 34.49], [7.59, 5.25, 34.47], [7.58, 5.24, 31.4], [6.63, 2.36, 31.49], [1.06, 4.25, 40.44], [2.01, 7.19, 40.63], [2.01, 7.19, 37.49], [1.05, 4.25, 37.51], [1.03, 4.24, 34.43], [2.0, 7.17, 34.47], [2.0, 7.17, 31.4], [1.02, 4.2, 31.36], [2.89, 0.32, 40.44], [3.85, 3.27, 40.63], [3.84, 3.27, 37.49], [2.88, 0.32, 37.51], [2.86, 0.31, 34.49], [3.83, 3.26, 34.5], [3.84, 3.28, 31.61], [2.89, 0.26, 31.49], [8.54, 8.17, 40.44], [0.11, 1.3, 40.63], [0.1, 1.3, 37.49], [8.53, 8.18, 37.51], [8.56, 8.18, 34.44], [0.1, 1.3, 34.42], [0.1, 1.29, 31.23], [8.56, 8.19, 31.37]], "largest_force_eV_per_A": 0.056}, "notes_on_the_results": {"warnings": ["The Fermi level has reached r²SCAN's own conduction band, whose carriers hold it back, so the barriers are less sure. The edges are read just behind the relaxed atoms."]}, "run_times": ["structure search with the learned potential PET-MAD and D3 (232 atoms): 327 s on 16 vCPUs (Intel Xeon).", "r²SCAN+rVV10 potentials and edges of a bulk crystal in our DFT code (12 atoms): 5 s on 16 vCPUs (AMD EPYC).", "HSE06 band edges of a bulk crystal in our DFT code (12 atoms): 13 s on 16 vCPUs (AMD EPYC).", "r²SCAN+rVV10 relaxation of a slab in our DFT code, 3 runs (40 to 232 atoms): 42 to 731 s each on 16 vCPUs (AMD EPYC).", "r²SCAN+rVV10 single point of a slab in our DFT code (232 atoms): 456 s on 60 vCPUs (AMD EPYC).", "r²SCAN+rVV10 single point of a slab in our DFT code, 2 runs (40 to 192 atoms): 17 to 236 s each on 16 vCPUs (AMD EPYC)."]}